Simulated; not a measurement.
{"formula": "Ca2TaN3", "space_group": "Cmce", "property": "effective masses", "method": {"name": "r²SCAN without spin–orbit coupling or phonons, as the bare bands' conductivity masses, averaged over each edge's carriers at 300 K", "program": "The DFT code and BoltzTraP2 26.3.1", "known_error": "In our tests against HSE06 with spin–orbit coupling, r²SCAN's mean masses were 8% off for the electrons of 12 semiconductors and 13% off for the holes of nine, which were mostly too light."}, "notes": ["A carrier's mass is the harmonic mean over directions.", "The distance to the next band is the least at one k-point, among the states within 0.1 eV of the edge.", "The remaining notes are on the crystal's structure and ground state.", "The gap in r²SCAN is typically 20 to 30% too narrow, by our tests."], "caution": "The crystal's structure or ground state is in some doubt; see the notes after the results.", "values": {"electron_mass_mₑ": 0.51, "electron_masses_by_direction_mₑ": {"along a": 0.29, "along c": 0.58, "along b": 1.3}, "electron_density_of_states_mass_mₑ": 0.58, "effective_density_of_conduction_states_at_300_K_per_cm3": 1.1e+19, "conduction_bottom_at": "Γ", "distance_to_the_next_conduction_band_eV": 0.46, "hole_mass_mₑ": 0.85, "hole_masses_by_direction_mₑ": {"along a": 0.36, "along c": 1.4, "along b": 24}, "hole_density_of_states_mass_mₑ": 1.8, "effective_density_of_valence_states_at_300_K_per_cm3": 6.1e+19, "valence_top_at": "Γ", "distance_to_the_next_valence_band_eV": 0.15}, "structure": {"cell": {"a": 5.803, "b": 11.084, "c": 11.65}, "sites": [["Ca", "8f", 0, 0.0371, 0.1463], ["Ca", "8f", 0, 0.1274, 0.5794], ["Ta", "8f", 0, 0.2522, 0.3414], ["N", "8e", 0.25, 0.3197, 0.25], ["N", "8f", 0, 0.0793, 0.363], ["N", "8f", 0, 0.1578, 0.9794]], "relaxed_in": "r²SCAN", "starting_structure": "a guess, made by putting other elements into a known structure and scaling its cell"}, "ground_state": {"method": "r²SCAN", "program": "dft", "energy_above_hull_meV_per_atom": 108, "magnetic_order": "none"}, "notes_on_the_results": {"notes": ["The remaining notes are on the crystal's structure and ground state.", "The crystal's relaxation moved far from the starting structure.", "The crystal lies 108 meV per atom above another structure of this formula, one built by analogy with a form of Mg₂TaN₃, in space group Cmc2_1."]}, "run_times": {"this_property": ["r²SCAN single point with band energies, 6 runs (24 atoms, 24 k-points): from 12 s (bands at 34 k-points) to 29 s (bands at 320 k-points) on 16 vCPUs (AMD EPYC), summing to 2.2 min.", "BoltzTraP2, band interpolation and Boltzmann transport (24 atoms, 4 bands, 608 irreducible k-points): 11 s on 4 vCPUs (AMD EPYC).", "Together these used 35 vCPU-minutes."]}}